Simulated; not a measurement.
{"material": "P4mm PbTiO₃(100) on I-42m Cu₂CdGeSe₄(001)", "family": "junctions of semiconductors and insulators", "design": {"substrate": "Cu2CdGeSe4", "film": "PbTiO3", "fit": 1}, "method": "One abrupt interface between two stoichiometric slabs in vacuum, at 0 K, with the film strained to the substrate. Indices are on the axes of each space group's standard setting. Each crystal was relaxed beforehand in r²SCAN+rVV10 in VASP. The learned potential PET-MAD ranked its faces and endings, and with D3 chose the arrangement, and but for magnetic metals and some other magnets set the film's thinning and inner displacements and each slab's far face, which DFT holds as they are. r²SCAN+rVV10 in our DFT code (PAW, 480 eV, dipole correction) relaxed up to 6 Å on each side of the interface, and the same atoms of each slab alone, for up to three pairs of endings. The values are those of the pair with the highest work of separation less the cost of its two cuts, which is the potential's less what the bare slabs gain in DFT. Band edges are those of the unstrained bulk crystals in HSE06, plus any spin–orbit shift from r²SCAN in VASP, lined up by the atoms' potentials in each slab's middle, and followed to the interface along any field there.", "check_against_measurements": {"summary": "The valence offsets were compared with published measurements on 103 pairs, whatever face was measured, and the conduction offsets on 40, many of them derived from measured gaps. They were 0.91 and 0.93 eV off (root mean square). Half of the valence offsets were within 0.38 eV, but 19 missed by over 1 eV, and the worst by 3.9 eV. Sorted afterwards, those with a face that is said to be made neutral by a partly filled plane, or with a warning of a field, did no better than predicting no change, and those with a gap of over 6 eV were about 1.2 eV off. The work and the dipole are unchecked. About a fifth of the library was added after this comparison: most of its magnets, ordered alloys and semimetals, every crystal of over 24 atoms, and those with Pr, Nd or a noble gas.", "properties": {"valence offset": {"bar": "missed, with a mean error in a change of 0.92 eV, against a bar of 0.35 and 1.76 for predicting no change", "least_change_taken_as_resolved": "0.95 eV"}, "conduction offset": {"bar": "missed, with a mean error in a change of 0.70 eV, against a bar of 0.35 and 1.42 for predicting no change", "least_change_taken_as_resolved": "0.95 eV"}}}, "warnings": ["Nothing tests how far the two crystals would react in time, or whether this interface could be grown. Other faces, endings or oxygen contents can give very different values."], "caution": "Some of these results are doubtful; see the notes after them.", "substrate": {"formula": "Cu2CdGeSe4", "space_group": "I-42m", "lattice_lengths_A": [5.754, 5.754, 11.037], "face": "(001)", "cells_in_the_ending": 1, "outer_planes_before_relaxing": "Cu, Se₂ at 1.3 Å, CdGe at 2.8 Å (the cut goes through a plane of Cu₂, and leaves it partly filled, with Cu)", "on_the_relaxed_bare_face": "each element's outermost atom lies at a depth of 0.0 Å for Cu, 0.1 Å for Se, 1.5 Å for Cd and 1.6 Å for Ge", "hse06_gap_eV": 0.83, "r2scan_rvv10_gap_without_spin_orbit_coupling_eV": 0.17, "spin_orbit_coupling_included": true, "bare_ionisation_energy_eV": 5.3, "bare_electron_affinity_eV": 4.47}, "film": {"formula": "PbTiO3", "space_group": "P4mm", "lattice_lengths_A": [3.895, 3.895, 4.133], "face": "(100)", "cells_in_the_ending": 1, "outer_planes_before_relaxing": "TiO₂, PbO at 1.9 Å", "on_the_relaxed_bare_face": "each element's outermost atom lies at a depth of 0.0 Å for O, 0.1 Å for Ti and 1.8 Å for Pb", "note": "The lattice lengths are the unstrained crystal's, and the bare levels the strained film's.", "hse06_gap_eV": 2.86, "r2scan_rvv10_gap_without_spin_orbit_coupling_eV": 2.0, "spin_orbit_coupling_included": true, "bare_ionisation_energy_eV": 6.04, "bare_electron_affinity_eV": 3.19}, "fit": "2 cells of PbTiO₃(100) on 1 of Cu₂CdGeSe₄(001), with [01-1] along [100], in 33.1 Å² and 82 atoms; the film is strained by +4.5% and −1.6% in the plane and −1.1% along its normal", "values": {"valence_offset_eV": -0.8, "conduction_offset_eV": 1.23, "work_of_separation_J_per_m2": 0.82, "shortest_distance_across_A": 1.93, "interface_dipole_eV": -0.05, "alignment": "straddling (type I), with the lower conduction edge in Cu₂CdGeSe₄ and the higher valence edge in Cu₂CdGeSe₄"}, "standard_errors": {}, "definitions": {"valence_offset_eV": "The film's valence edge less the substrate's.", "conduction_offset_eV": "The film's conduction edge less the substrate's.", "work_of_separation_J_per_m2": "The energy to part the interface into two relaxed slabs, with the film still strained.", "shortest_distance_across_A": "The shortest distance between an atom of the substrate and one of the film.", "interface_dipole_eV": "How far joining raises the film's levels against the substrate's, from where a common vacuum level puts them."}, "search": ["the learned potential PET-MAD, with D3's dispersion, relaxed 64 placings of 2 pairs of endings, and has a work of separation of 0.83 J/m² for this one", "Cu₂CdGeSe₄ ends, before relaxing and in one cell of its face, in Cu, Se₂ at 1.3 Å, CdGe at 2.8 Å (the cut goes through a plane of Cu₂, and leaves it partly filled, with Cu)", "PbTiO₃ ends, before relaxing and in one cell of its face, in TiO₂, PbO at 1.9 Å"], "other_endings": ["in the same DFT with PbTiO₃ ending in PbO, TiO₂ at 1.9 Å, which ranks 0.26 J/m² behind: valence offset −1.17 eV, conduction offset +0.86 eV, dipole −1.21 eV and work of separation 0.56 J/m², with a bare ionisation energy of 5.26 eV for PbTiO₃ and O–Cu nearest across (its joined cell's furthest atom, of Cu, moved 0.41 Å)"], "bonding": "shortest distance across 1.93 Å (O–Cu, the film's atom first); contacts within 1.17 times their covalent radii and 0.7 Å of both atoms' shortest: O–Cu 3.0 per nm² at 1.93 Å, Ti–Se 6.0 per nm² at 2.86–2.87 Å", "structure": {"cell_A": [[5.754, 0.0, 0.0], [0.0, 5.754, 0.0], [0.0, 0.0, 53.76]], "symbols": "Cu Se Se Cd Ge Se Se Cu Cu Se Se Cd Ge Se Se Cu Cu Se Se Cd Ge Se Se Cu Cu Se Se Cd Ge Se Se Cu Pb O Ti O O Pb O Ti O O Pb O Ti O O Pb O Ti O O Pb O Ti O O Pb O Ti O O Pb O Ti O O Pb O Ti O O Pb O Ti O O Pb O Ti O O", "substrate_atoms": 32, "positions_from_the_learned_potential_A": [[2.88, 0.01, 7.12], [1.17, 4.33, 7.18], [4.6, 1.44, 7.18], [2.87, 2.88, 8.63], [5.75, 5.75, 8.71], [4.41, 4.42, 10.19], [1.34, 1.33, 10.19], [5.75, 2.88, 11.44], [2.88, 5.75, 11.44], [4.2, 1.55, 12.71], [1.55, 4.2, 12.71], [0.0, 0.0, 14.2], [2.88, 2.88, 14.2], [1.55, 1.55, 15.7], [4.2, 4.2, 15.7], [2.88, 0.0, 16.96], [0.0, 2.88, 16.96], [1.33, 4.43, 18.23], [4.43, 1.33, 18.23], [2.88, 2.88, 19.72], [0.0, 0.0, 19.72], [4.43, 4.43, 21.22], [1.33, 1.33, 21.22], [0.01, 2.89, 22.47], [2.88, 0.0, 22.49], [4.2, 1.58, 23.72], [1.55, 4.2, 23.74], [5.73, 0.01, 25.18], [2.86, 2.87, 25.25], [1.67, 1.38, 26.67], [4.17, 4.27, 26.66], [0.0, 2.8, 27.48], [1.46, 4.85, 46.57], [1.46, 1.34, 46.64], [1.45, 1.68, 44.82], [5.74, 2.8, 44.8], [2.95, 2.8, 44.79], [1.42, 4.72, 42.8], [1.48, 1.33, 42.83], [1.43, 1.7, 40.92], [0.03, 2.81, 40.92], [2.92, 2.82, 40.92], [1.35, 4.71, 39.0], [1.5, 1.34, 39.0], [1.43, 1.7, 37.07], [0.03, 2.81, 37.07], [2.92, 2.82, 37.07], [1.35, 4.71, 35.14], [1.5, 1.34, 35.14], [1.47, 1.71, 33.24], [0.04, 2.82, 33.22], [2.9, 2.86, 33.26], [1.36, 4.65, 31.18], [1.44, 1.37, 31.31], [1.62, 1.67, 29.47], [0.1, 2.8, 29.43], [2.93, 2.88, 29.44], [4.34, 1.98, 46.57], [4.34, 4.21, 46.64], [4.33, 4.56, 44.82], [2.86, 5.68, 44.8], [0.07, 5.68, 44.79], [4.29, 1.85, 42.8], [4.36, 4.21, 42.83], [4.31, 4.58, 40.92], [2.91, 5.69, 40.92], [0.05, 5.7, 40.92], [4.23, 1.83, 39.0], [4.38, 4.22, 39.0], [4.31, 4.58, 37.07], [2.91, 5.69, 37.07], [0.05, 5.7, 37.07], [4.23, 1.83, 35.14], [4.38, 4.22, 35.14], [4.29, 4.59, 33.24], [2.91, 5.74, 33.24], [0.02, 5.7, 33.24], [4.48, 1.79, 31.21], [4.35, 4.25, 31.31], [4.25, 4.6, 29.47], [2.86, 0.02, 29.46], [5.68, 5.67, 29.37]], "relaxed_positions_A": [[2.88, 0.01, 7.12], [1.17, 4.33, 7.18], [4.6, 1.44, 7.18], [2.87, 2.88, 8.63], [5.75, 5.75, 8.71], [4.41, 4.42, 10.19], [1.34, 1.33, 10.19], [5.75, 2.88, 11.44], [2.88, 5.75, 11.44], [4.2, 1.55, 12.71], [1.55, 4.2, 12.71], [0.0, 0.0, 14.2], [2.88, 2.88, 14.2], [1.55, 1.55, 15.7], [4.2, 4.2, 15.7], [2.88, 0.0, 16.96], [0.0, 2.88, 16.96], [1.33, 4.43, 18.23], [4.43, 1.33, 18.23], [2.88, 2.88, 19.72], [0.0, 0.0, 19.72], [4.43, 4.43, 21.22], [1.33, 1.33, 21.22], [-0.0, 2.88, 22.46], [2.87, -0.0, 22.48], [4.19, 1.56, 23.71], [1.55, 4.18, 23.72], [5.73, -0.01, 25.17], [2.86, 2.86, 25.24], [1.65, 1.39, 26.67], [4.15, 4.27, 26.67], [-0.01, 2.81, 27.53], [1.47, 4.87, 46.6], [1.47, 1.35, 46.67], [1.46, 1.7, 44.85], [5.74, 2.82, 44.83], [2.95, 2.82, 44.82], [1.42, 4.74, 42.83], [1.48, 1.35, 42.86], [1.43, 1.72, 40.95], [0.04, 2.83, 40.96], [2.93, 2.84, 40.96], [1.36, 4.73, 39.03], [1.51, 1.36, 39.03], [1.43, 1.72, 37.1], [0.04, 2.83, 37.1], [2.93, 2.84, 37.1], [1.36, 4.73, 35.18], [1.51, 1.36, 35.18], [1.47, 1.72, 33.28], [0.05, 2.85, 33.24], [2.91, 2.86, 33.27], [1.38, 4.66, 31.22], [1.43, 1.38, 31.33], [1.62, 1.67, 29.51], [0.09, 2.82, 29.45], [2.92, 2.88, 29.47], [4.34, 1.99, 46.6], [4.35, 4.23, 46.67], [4.34, 4.58, 44.85], [2.87, 5.7, 44.83], [0.07, 5.7, 44.82], [4.3, 1.87, 42.83], [4.36, 4.23, 42.86], [4.31, 4.59, 40.95], [2.91, 5.71, 40.96], [0.05, 5.72, 40.96], [4.24, 1.85, 39.03], [4.39, 4.24, 39.03], [4.31, 4.59, 37.1], [2.91, 5.71, 37.1], [0.05, 5.72, 37.1], [4.24, 1.85, 35.18], [4.39, 4.24, 35.18], [4.31, 4.6, 33.28], [2.91, 5.74, 33.25], [0.02, 5.73, 33.27], [4.46, 1.79, 31.26], [4.36, 4.26, 31.33], [4.27, 4.61, 29.51], [2.87, 0.02, 29.5], [5.69, 5.69, 29.38]], "largest_force_eV_per_A": 0.062}, "notes_on_the_results": {"known_limit": "Our DFT code often warns that a k-mesh, which is shifted off Γ, lacks the crystal's symmetry. For 107 bulk crystals with that warning, the HSE06 gaps were within 0.1 eV of VASP's. Its effect on the slabs is untested. ", "warnings": ["Cu₂CdGeSe₄'s bare levels, and so the dipole, are those of its partly filled plane, and may be far from a real surface's. So may the line-up, where the crystals hardly bond."]}, "run_times": ["structure search with the learned potential PET-MAD and D3 (82 atoms): 269 s on 16 vCPUs (AMD EPYC).", "r²SCAN+rVV10 potentials and edges of a bulk crystal in our DFT code, 2 runs (5 to 8 atoms): 4 to 15 s each on 16 vCPUs (AMD EPYC).", "HSE06 band edges of a bulk crystal in our DFT code, 2 runs (5 to 8 atoms): 10 to 19 s each on 16 vCPUs (AMD EPYC).", "r²SCAN+rVV10 relaxation of a slab in our DFT code, 5 runs (32 to 82 atoms): 63 to 1,049 s each on 16 vCPUs (AMD EPYC, Intel Xeon).", "r²SCAN+rVV10 single point of a slab in our DFT code, 5 runs (32 to 82 atoms): 35 to 206 s each on 16 vCPUs (Intel Xeon)."]}